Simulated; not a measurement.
{"formula": "Ca4Au5Zn3", "space_group": "Pm", "property": "Bader charges", "method": {"name": "r²SCAN, with Bader's analysis of the density", "program": "our DFT code", "known_error": "In our tests on over 100 crystals, our DFT code's and VASP's mean charges of an element differed by 0.01 e in the median, and by about 0.3 e at most, in perchlorates, where our DFT code's match a calculation with all the electrons."}, "notes": ["Sites are numbered by element in the order of the structure's list, and are given only where an element's atoms differ by 0.05 e or more.", "A Bader charge is not an oxidation state: in a salt it's usually smaller, and in an alloy it also counts how the atoms share the space.", "Our own script averages the atoms' charges, and gives any maximum of the density on a bond between two like atoms of a non-metal or metalloid to those atoms.", "Electrons between the atoms, as in an electride, count as an atom's unless the density has a maximum there.", "The values leave out spin–orbit coupling."], "structure": {"cell": {"a": 7.201, "b": 4.5, "c": 7.939, "beta": 90.56}, "sites": [["Ca", "1a", 0, 0, 0], ["Ca", "1a", 0.4973, 0, 0.8974], ["Ca", "1b", 0.0177, 0.5, 0.3889], ["Ca", "1b", 0.5084, 0.5, 0.4908], ["Au", "1a", 0.204, 0, 0.6185], ["Au", "1a", 0.3118, 0, 0.2842], ["Au", "1a", 0.7261, 0, 0.2921], ["Au", "1b", 0.2969, 0.5, 0.0774], ["Au", "1b", 0.7875, 0.5, 0.7922], ["Zn", "1a", 0.8239, 0, 0.6181], ["Zn", "1b", 0.1676, 0.5, 0.7724], ["Zn", "1b", 0.6838, 0.5, 0.1159]], "relaxed_in": "r²SCAN", "starting_structure": "a guess, made by putting other elements into another crystal's structure, and relaxing or resizing it with learned potentials"}, "values": {"mean_charges_e": {"Ca": 1.42, "Au": -1.16, "Zn": 0.04}, "charges_of_unlike_sites_e": {"Au1": -1.22, "Au2": -0.84, "Au3": -1.29, "Au4": -1.08, "Au5": -1.39, "Zn1": 0.03, "Zn2": 0.11, "Zn3": -0.01}, "mean_basin_volumes_Å3": {"Ca": 14.0, "Au": 29.4, "Zn": 18.1}}, "ground_state": {"method": "r²SCAN", "program": "our DFT code", "energy_above_hull_meV_per_atom": 1, "magnetic_order": "none"}, "run_times": {"this_property": ["Our DFT code, r²SCAN single point with Bader charges (12 atoms, 350 k-points): 36 s on 16 vCPUs (AMD EPYC)."]}}